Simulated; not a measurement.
{"formula": "NaEu3(SO4)4", "space_group": "Pm", "property": "orbital make-up of the electronic states", "method": {"name": "r²SCAN, with Löwdin's projections of the states", "program": "our DFT code", "known_error": "In our tests on 61 crystals, our DFT code and VASP agreed within 0.05 eV on a centre and 1 point on a share nine times in ten, but another choice of orbitals often changes a share by 10 to 60% of itself, and typically moves a centre by 0.1 eV, or by 0.3 for an early metal's d and 0.7 for a metal's p."}, "notes": ["Our DFT code projects the states on free atoms' orbitals, made orthogonal by Löwdin's method, and our own script averages over energy, so counts and shares are approximate.", "A shell's centre is the mean energy of the middle 80% of its filled states, over all its element's atoms, and its marks are the means around their 10% and 90% points. Its count includes its share of the bonds, so a formally empty shell has one too.", "What a shell has below the lowest energy that is counted, as in the 2s bands of N, O and F, is left out, so its count can be short.", "Energies are from the Fermi level, and states are counted down to −12 eV. A shell may have gaps between its marks, so its centre is a mean and needn't be a level. Weight in a distant band can pull a mark far out, and the centre too.", "Densities of states are of both spins, and are converged to about 5%, except beside narrow peaks and in dips. Those at the Fermi level are averaged over about 0.1 eV, so beside a steep edge they take in its tail.", "Most metals' empty p shells aren't projected on, so their neighbours' counts and shares take in part of that weight.", "The d shell of Eu is wide enough to take in part of the neighbours' states, so its weight in the filled states and at the Fermi level can be too high.", "These states are calculated without spin–orbit coupling, which would split Eu 4f.", "The remaining notes are on the crystal's structure and ground state.", "r²SCAN puts Eu's filled 4f levels too high, which narrows the gap of a compound of divalent Eu or closes it, and its volume can be 5% too small.", "Without a U, r²SCAN can turn an insulating oxide or halide with moments into a metal.", "r²SCAN can choose the wrong magnetic order in a metal."], "caution": "The crystal's structure or ground state is in some doubt; see the notes after the results.", "values": {"filled_shells": {"Eu 5d": {"electrons_per_atom": 0.8, "centre_eV": -6.64, "lower_mark_eV": -10.3, "upper_mark_eV": -3.6}, "Eu 4f": {"electrons_per_atom": 6.7, "centre_eV": -0.43, "lower_mark_eV": -0.7, "upper_mark_eV": -0.2}, "S 3p": {"electrons_per_atom": 1.2, "centre_eV": -8.87, "lower_mark_eV": -9.4, "upper_mark_eV": -7.4}, "O 2p": {"electrons_per_atom": 4.8, "centre_eV": -5.58, "lower_mark_eV": -9.3, "upper_mark_eV": -3.2}}, "states_at_the_fermi_level_per_eV_per_atom": 0.63, "mean_states_per_eV_per_atom_in_ranges_from_the_fermi_level": {"−1.5 to 0 eV": 0.56, "−0.3 to 0 eV": null, "0 to 0.3 eV": 0.14, "0 to 1.5 eV": 0.028}, "shares_at_the_fermi_level_percent": {"Eu 4f": 98, "O 2p": 1}, "states_at_the_fermi_level_per_eV_per_atom_of_its_element": {"Eu 5d": 0.013, "Eu 4f": 4.97, "S 3p": 0.003, "O 2p": 0.01}}, "structure": {"cell": {"a": 6.789, "b": 5.329, "c": 8.162, "beta": 89.87}, "sites": [["Na", "1a", -0.0079, 0, -0.0147], ["Eu", "1a", 0.1584, 0, 0.4793], ["Eu", "1b", 0.4758, 0.5, 0.1075], ["Eu", "1b", 0.6687, 0.5, 0.6156], ["S", "1a", 0.5021, 0, 0.858], ["S", "1a", 0.6409, 0, 0.3542], ["S", "1b", 0.0029, 0.5, 0.2352], ["S", "1b", 0.1382, 0.5, 0.7313], ["O", "1a", 0.3671, 0, 0.9992], ["O", "1a", 0.4012, 0, 0.6989], ["O", "1a", 0.7395, 0, 0.1969], ["O", "1a", 0.779, 0, 0.495], ["O", "1b", 0.2349, 0.5, 0.8907], ["O", "1b", 0.2857, 0.5, 0.596], ["O", "1b", 0.8535, 0.5, 0.1066], ["O", "1b", 0.9116, 0.5, 0.3996], ["O", "2c", 0.0111, 0.2746, 0.7137], ["O", "2c", 0.1327, 0.2755, 0.2216], ["O", "2c", 0.5114, 0.2264, 0.3711], ["O", "2c", 0.6271, 0.2293, 0.8673]], "relaxed_in": "r²SCAN", "starting_structure": "a guess, made by putting other elements into another crystal's structure, and relaxing or resizing it with learned potentials"}, "ground_state": {"method": "r²SCAN", "program": "our DFT code", "energy_above_hull_meV_per_atom": 0, "magnetic_order": "antiferromagnetic", "kind_of_order_is_decided_in_this_method": false}, "notes_on_the_results": {"notes": ["No mean is given from −0.3 to 0 eV, since so many states lie near the range's far end that the table's steps of 0.05 eV, with a slight error in the Fermi level, could change it by over a tenth.", "Within 1.5 eV of the Fermi level the density of states, per eV and atom and averaged over about 0.1 eV, is highest (2.02) at −0.35 eV. It stays above half of that from −0.68 to −0.23 eV. Within 1.5 eV of the Fermi level it is lowest (0.000) at the upper end of that range.", "The remaining notes are on the crystal's structure and ground state.", "The magnetic order is undecided, since the lowest states are too close to rank with confidence.", "The ground state's Fermi level lies less than 0.1 eV below a gap of about 3.8 eV, with 2 holes between them for every 48 atoms. A functional without exact exchange, or a high symmetry, can spread out a carrier that the real crystal traps."]}, "run_times": {"this_property": ["Our DFT code, r²SCAN single point with density of states, with its SCF unconverged (48 atoms, 112 k-points, 637-point k-mesh for the density of states, spin-polarised): 15 min on 16 vCPUs (Intel Xeon).", "Our DFT code, r²SCAN single point with density of states (48 atoms, 112 k-points, 637-point k-mesh for the density of states, spin-polarised): 78 min on 32 vCPUs (Intel Xeon).", "Together these used 46 vCPU-hours."]}}